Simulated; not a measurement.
{"formula": "Li2BaZn2Si2", "space_group": "R-3m", "property": "Bader charges", "method": {"name": "r²SCAN, with Bader's analysis of the density", "program": "our DFT code", "known_error": "In our tests on over 100 crystals, our DFT code's and VASP's mean charges of an element differed by 0.01 e in the median, and by about 0.3 e at most, in perchlorates, where our DFT code's match a calculation with all the electrons."}, "notes": ["A Bader charge is not an oxidation state: in a salt it's usually smaller, and in an alloy it also counts how the atoms share the space.", "Our own script averages the atoms' charges, and gives any maximum of the density on a bond between two like atoms of a non-metal or metalloid to those atoms.", "Electrons between the atoms, as in an electride, count as an atom's unless the density has a maximum there."], "values": {"mean_charges_e": {"Li": 0.86, "Ba": 1.25, "Zn": -0.22, "Si": -1.26}, "mean_basin_volumes_Å3": {"Li": 3.7, "Ba": 28.2, "Zn": 21.2, "Si": 31.2}}, "structure": {"cell": {"a": 4.266, "c": 26.729}, "sites": [["Li", "6c", 0, 0, 0.1407], ["Ba", "3a", 0, 0, 0], ["Zn", "6c", 0, 0, 0.4322], ["Si", "6c", 0, 0, 0.2427]], "relaxed_in": "r²SCAN", "starting_structure": "a guess, made by putting other elements into another crystal's structure, and relaxing or resizing it with learned potentials"}, "ground_state": {"method": "r²SCAN", "program": "our DFT code", "energy_above_hull_meV_per_atom": 0, "magnetic_order": "none"}, "run_times": {"this_property": ["Our DFT code, r²SCAN single point with Bader charges (7 atoms, 722 k-points): 11 s on 4 vCPUs (Intel Xeon)."]}}